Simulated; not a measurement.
{"material": "Imm2 Cu₂GeTe₃(101) on R-3m Bi₂Te₂S(0001)", "family": "metals on semiconductors and insulators", "design": {"substrate": "Bi2Te2S", "film": "Cu2GeTe3", "fit": 1}, "method": "One abrupt interface between two stoichiometric slabs in vacuum, at 0 K, with the film strained to the substrate. Indices are on the axes of each space group's standard setting. Each crystal was relaxed beforehand in r²SCAN+rVV10 in VASP. The learned potential PET-MAD ranked its faces and endings, and with D3 chose the arrangement, and but for magnetic metals and some other magnets set the film's thinning and inner displacements and each slab's far face, which DFT holds as they are. r²SCAN+rVV10 in our DFT code (PAW, 480 eV, dipole correction) relaxed up to 6 Å on each side of the interface, and the same atoms of each slab alone, for up to three pairs of endings. The values are those of the pair with the highest work of separation less the cost of its two cuts, which is the potential's less what the bare slabs gain in DFT. Band edges are those of the unstrained bulk crystals in HSE06, plus any spin–orbit shift, lined up by the atoms' potentials in each slab's middle, and followed to the interface along any field there. The spin–orbit shifts of Bi₂Te₂S are HSE06's own, on that build. They're how far the whole zone's edges move, against the mean potential, when the coupling is turned on.", "check_against_measurements": {"summary": "The barriers were compared with published measurements on 249 pairs, whatever face was measured and with a pair's two barriers related by its measured gap, and were 0.45 eV off for electrons and 0.53 for holes (root mean square), with the largest misses on wide gaps. Their differences between two substrates under one metal beat predicting none, though for electrons only narrowly without the gaps of over 5 eV, but those between two metals on one substrate didn't: they were 0.44 eV off against 0.38, though 70% of those measured at 0.2 eV or more had the right sign. The works were compared with those of 62 pairs, mostly from liquid drops on ceramics or glass and then raised by 28% (the median by which the solid metals' calculated surface energies exceed their liquids' measured surface tensions), and were 0.76 J/m² too high on average, most of all on nitrides, SiC and diamond, and their differences were worse than predicting none (1.04 against 0.54 J/m²). The dipole is unchecked. Where two metals' barriers were calculated to differ by 0.65 eV or more, the measured difference was typically a third of that, so a ranking of metals is the calculation's, and may not hold in real contacts. The 25 electron barriers that were calculated at 0.6 eV or less, with 1.5 eV or more for holes, were 0.5 eV too low on average. About a fifth of the library was added after this comparison: most of its magnets, ordered alloys and semimetals, every crystal of over 24 atoms, and those with Pr, Nd or a noble gas. Eleven electron barriers with those metals, seven of them Cr's, were then 0.77 eV off, or 0.43 without Cr on BN, which was 2.2 eV too low. Three more were stopped unfinished.", "properties": {"electron barrier": {"bar": "missed, with an error in a change of substrate of 0.63 eV, against a bar of 0.40 and 1.31 for predicting no change", "least_change_taken_as_resolved": "0.65 eV"}, "hole barrier": {"bar": "missed, with an error in a change of substrate of 0.80 eV, against a bar of 0.40 and 1.71 for predicting no change", "least_change_taken_as_resolved": "0.8 eV"}}, "failed": {"a barrier's change between two metals on one substrate": "an error of 0.44 eV, against a bar of 0.40 and 0.38 for predicting no change", "work of separation": "an error in a change of 1.04 J/m², against a bar of 0.45 and 0.54 for predicting no change"}}, "known_limit": "Against measurements of liquid metals on crystals with a gap, this method's works of separation did worse than predicting no change. They are those of ideal, clean faces, and can be many times the measured ones, above all on diamond, SiC and nitrides. Our DFT code often warns that a k-mesh, which is shifted off Γ, lacks the crystal's symmetry. For 107 bulk crystals with that warning, the HSE06 gaps were within 0.1 eV of VASP's. Its effect on the slabs is untested.", "warnings": ["Nothing tests how far the two crystals would react in time, or whether this interface could be grown. Other faces, endings or oxygen contents can give very different values."], "caution": "Some of these results are doubtful; see the notes after them.", "substrate": {"formula": "Bi2Te2S", "space_group": "R-3m", "lattice_lengths_A": [4.259, 4.259, 30.581], "face": "(0001)", "cells_in_the_ending": 1, "outer_planes_before_relaxing": "Te, Bi at 1.8 Å", "on_the_relaxed_bare_face": "each element's outermost atom lies at a depth of 0.0 Å for Te, 1.8 Å for Bi and 3.5 Å for S", "hse06_gap_eV": 0.14, "r2scan_rvv10_gap_without_spin_orbit_coupling_eV": 0.61, "spin_orbit_coupling_included": true, "bare_ionisation_energy_eV": 5.34, "bare_electron_affinity_eV": 5.2}, "film": {"formula": "Cu2GeTe3", "space_group": "Imm2", "lattice_lengths_A": [4.28, 12.592, 5.886], "face": "(101)", "cells_in_the_ending": 1, "outer_planes_before_relaxing": "Cu₂Ge, Te₃ at 0.9 Å", "on_the_relaxed_bare_face": "each element's outermost atom lies at a depth of 0.0 Å for Ge, 1.1 Å for Cu and 1.3 Å for Te", "note": "The lattice lengths are the unstrained crystal's, and the bare levels the strained film's.", "bare_work_function_eV": 4.66}, "fit": "1 cell of Cu₂GeTe₃(101) on 3 of Bi₂Te₂S(0001), with [1-1-1] along [10-10], in 47.1 Å² and 69 atoms; the film is strained by +1.5% and +1.4% in the plane and −0.9% along its normal", "values": {"electron_barrier_eV": null, "hole_barrier_eV": null, "work_of_separation_J_per_m2": 0.31, "shortest_distance_across_A": 2.65, "interface_dipole_eV": null}, "standard_errors": {"electron_barrier_eV": null, "hole_barrier_eV": null, "interface_dipole_eV": null}, "definitions": {"electron_barrier_eV": "The substrate's conduction edge less the Fermi level.", "hole_barrier_eV": "The Fermi level less the substrate's valence edge.", "work_of_separation_J_per_m2": "The energy to part the interface into two relaxed slabs, with the film still strained.", "shortest_distance_across_A": "The shortest distance between an atom of the substrate and one of the film.", "interface_dipole_eV": "How far joining raises the film's levels against the substrate's, from where a common vacuum level puts them.", "standard_errors": "Rough allowances for tied endings, a field in a slab, charge in r²SCAN's bands or a semimetal's gap on the k-mesh. They aren't statistical, and leave out the method's own error."}, "search": ["the learned potential PET-MAD, with D3's dispersion, relaxed 32 placings, and has a work of separation of 0.44 J/m² for this one", "Bi₂Te₂S ends, before relaxing and in one cell of its face, in Te, Bi at 1.8 Å", "Cu₂GeTe₃ ends, before relaxing and in one cell of its face, in Cu₂Ge, Te₃ at 0.9 Å"], "other_endings": [], "bonding": "shortest distance across 2.65 Å (Cu–Te, the film's atom first); contacts within 1.17 times their covalent radii and 0.7 Å of both atoms' shortest: Cu–Te 4.2 per nm² at 2.65 Å, Ge–Te 2.1 per nm² at 2.82 Å", "structure": {"cell_A": [[0.0, 7.377, 0.0], [-6.389, -3.689, 0.0], [0.0, 0.0, 56.0]], "symbols": "Te Bi S Bi Te Te Bi S Bi Te Te Bi S Bi Te Te Bi S Bi Te Te Bi S Bi Te Te Bi S Bi Te Te Bi S Bi Te Te Bi S Bi Te Te Bi S Bi Te Te Te Te Ge Cu Cu Te Te Te Ge Cu Cu Te Te Te Ge Cu Cu Te Te Te Ge Cu Cu", "substrate_atoms": 45, "positions_from_the_learned_potential_A": [[-2.12, 3.69, 7.42], [-2.12, 1.24, 9.19], [-4.25, 2.46, 10.94], [-2.13, 3.69, 12.66], [-2.13, 1.23, 14.44], [-4.26, 2.46, 17.62], [-4.26, 0.0, 19.39], [-2.13, 1.23, 21.12], [-4.26, 2.46, 22.85], [-4.26, 0.0, 24.63], [-2.13, 1.23, 27.81], [-4.26, 2.46, 29.59], [-4.26, -0.03, 31.34], [-2.09, 1.2, 33.03], [-4.27, 2.46, 34.81], [-4.25, 0.0, 7.42], [-4.25, -2.45, 9.19], [-6.38, -1.23, 10.94], [-4.26, -0.0, 12.66], [-4.26, -2.46, 14.44], [-0.0, 2.46, 17.62], [-6.39, -3.69, 19.39], [-4.26, -2.46, 21.12], [-0.0, 2.46, 22.85], [-6.39, -3.69, 24.63], [-4.26, -2.46, 27.81], [-6.39, -1.23, 29.59], [-0.02, 0.01, 31.35], [-4.28, -2.4, 33.02], [-0.0, 2.46, 34.84], [-6.38, 3.69, 7.42], [-6.38, 1.24, 9.19], [-2.12, -1.23, 10.94], [-0.0, -0.0, 12.66], [-6.39, 1.23, 14.44], [-2.13, -1.23, 17.62], [-2.13, 3.69, 19.39], [-0.0, 4.92, 21.12], [-2.13, -1.23, 22.85], [-2.13, 3.69, 24.63], [-0.0, 4.92, 27.81], [-2.13, -1.23, 29.59], [-2.11, 3.7, 31.34], [-0.07, 4.89, 33.02], [-2.13, 6.15, 34.85], [-4.23, -0.03, 48.58], [-2.06, 3.73, 48.58], [-6.36, -3.66, 48.55], [-4.2, 2.46, 47.78], [-6.35, -1.21, 47.72], [-2.09, -1.21, 47.73], [-2.14, 6.09, 45.16], [-6.31, -1.16, 45.15], [-4.3, 2.51, 45.05], [-2.04, 1.21, 44.34], [-4.27, -2.41, 44.27], [-0.03, 4.95, 44.28], [-0.0, 4.86, 41.73], [-4.19, -2.39, 41.72], [-2.19, 1.3, 41.65], [-6.33, 3.68, 40.94], [-2.14, 3.74, 40.85], [-4.28, 0.03, 40.85], [-4.21, -0.08, 38.3], [-2.01, 3.73, 38.3], [-0.03, 0.05, 38.22], [-4.16, 2.43, 37.54], [-6.34, -1.2, 37.49], [-2.1, 6.13, 37.49]], "relaxed_positions_A": [[-2.12, 3.69, 7.42], [-2.12, 1.24, 9.19], [-4.25, 2.46, 10.94], [-2.13, 3.69, 12.66], [-2.13, 1.23, 14.44], [-4.26, 2.46, 17.62], [-4.26, 0.0, 19.39], [-2.13, 1.23, 21.12], [-4.26, 2.46, 22.85], [-4.26, 0.0, 24.63], [-2.13, 1.23, 27.81], [-4.26, 2.46, 29.59], [-4.26, -0.01, 31.34], [-2.1, 1.21, 33.01], [-4.26, 2.46, 34.77], [-4.25, 0.0, 7.42], [-4.25, -2.45, 9.19], [-6.38, -1.23, 10.94], [-4.26, 0.0, 12.66], [-4.26, -2.46, 14.44], [0.0, 2.46, 17.62], [-6.39, -3.69, 19.39], [-4.26, -2.46, 21.12], [0.0, 2.46, 22.85], [-6.39, -3.69, 24.63], [-4.26, -2.46, 27.81], [-6.39, -1.23, 29.59], [0.01, -0.0, 31.34], [-4.25, -2.43, 33.01], [0.0, 2.45, 34.85], [-6.38, 3.69, 7.42], [-6.38, 1.24, 9.19], [-2.12, -1.23, 10.94], [0.0, 0.0, 12.66], [-6.39, 1.23, 14.44], [-2.13, -1.23, 17.62], [-2.13, 3.69, 19.39], [0.0, 4.92, 21.12], [-2.13, -1.23, 22.85], [-2.13, 3.69, 24.63], [0.0, 4.92, 27.81], [-2.13, -1.23, 29.59], [-2.12, 3.69, 31.34], [-0.02, 4.9, 33.01], [-2.12, 6.15, 34.85], [-4.29, 0.01, 48.64], [-2.12, 3.77, 48.63], [-6.43, -3.63, 48.61], [-4.26, 2.5, 47.84], [-6.42, -1.18, 47.78], [-2.16, -1.17, 47.79], [-2.2, 6.12, 45.22], [-6.38, -1.12, 45.21], [-4.36, 2.54, 45.11], [-2.11, 1.24, 44.4], [-4.34, -2.37, 44.33], [-0.1, 4.98, 44.34], [-0.03, 4.87, 41.79], [-4.22, -2.37, 41.78], [-2.22, 1.31, 41.7], [-6.36, 3.7, 41.0], [-2.16, 3.75, 40.9], [-4.31, 0.04, 40.9], [-4.21, -0.1, 38.35], [-1.99, 3.74, 38.35], [-0.03, 0.04, 38.29], [-4.16, 2.43, 37.58], [-6.34, -1.2, 37.5], [-2.11, 6.13, 37.51]], "largest_force_eV_per_A": 0.019}, "notes_on_the_results": {"warnings": ["Spin–orbit coupling may close or invert Bi₂Te₂S's gap, so its edges may be out by a few tenths of an eV.", "The Fermi level has reached r²SCAN's own conduction band, whose carriers hold it back, so the barriers are less sure. The edges are read just behind the relaxed atoms.", "The comparison with measurements had no search of the whole zone, and took every spin–orbit shift from r²SCAN, so it doesn't test how the edges of Bi₂Te₂S are found here."], "why_null": "Values of electron_barrier_eV, hole_barrier_eV and interface_dipole_eV that aren't known to be sound are left out."}, "run_times": ["structure search with the learned potential PET-MAD and D3 (69 atoms): 102 s on 16 vCPUs (Intel Xeon).", "r²SCAN+rVV10 potentials and edges of a bulk crystal in our DFT code (5 atoms): 14 s on 16 vCPUs (AMD EPYC).", "HSE06 band edges of a bulk crystal in our DFT code (5 atoms): 16 s on 16 vCPUs (AMD EPYC).", "r²SCAN+rVV10 relaxation of a slab in our DFT code, 3 runs (24 to 69 atoms): 52 to 381 s each on 16 vCPUs (AMD EPYC, Intel Xeon).", "r²SCAN+rVV10 single point of a slab in our DFT code, 3 runs (24 to 69 atoms): 55 to 465 s each on 16 vCPUs (Intel Xeon).", "HSE06 band edges of Bi₂Te₂S, at listed points and over the zone, in our DFT code (5 atoms): 21 s on 16 vCPUs (Intel Xeon).", "HSE06 band edges of Bi₂Te₂S over the zone, without and with spin–orbit coupling, each started from r²SCAN, in our DFT code (5 atoms): 418 s on 16 vCPUs (Intel Xeon)."]}